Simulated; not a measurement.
{"formula": "Y3Rh9Sn3P2", "space_group": "P-62m", "property": "orbital make-up of the electronic states", "method": {"name": "r²SCAN, with Löwdin's projections of the states", "program": "our DFT code", "known_error": "In our tests on 61 crystals, our DFT code and VASP agreed within 0.05 eV on a centre and 1 point on a share nine times in ten, but another choice of orbitals often changes a share by 10 to 60% of itself, and typically moves a centre by 0.1 eV, or by 0.3 for an early metal's d and 0.7 for a metal's p."}, "notes": ["Our DFT code projects the states on free atoms' orbitals, made orthogonal by Löwdin's method, and our own script averages over energy, so counts and shares are approximate.", "A shell's centre is the mean energy of the middle 80% of its filled states, over all its element's atoms, and its marks are the means around their 10% and 90% points. Its count includes its share of the bonds, so a formally empty shell has one too.", "Energies are from the Fermi level, and states are counted down to −12 eV, or −17 for Y 4d, Sn 5s, Sn 5p and P 3p. A shell may have gaps between its marks, so its centre is a mean and needn't be a level. Weight in a distant band can pull a mark far out, and the centre too.", "Densities of states are of both spins, and are converged to about 5%, except beside narrow peaks and in dips. Those at the Fermi level are averaged over about 0.1 eV, so beside a steep edge they take in its tail.", "The rest of the states lies in shells that aren't named, such as most elements' outer s, or in no orbital, as between the atoms. Most metals' empty p shells aren't projected on, so their neighbours' counts and shares take in part of that weight.", "The d shell of Y is wide enough to take in part of the neighbours' states, so its weight in the filled states and at the Fermi level can be too high.", "These states are calculated without spin–orbit coupling, which would split Sn 5p."], "values": {"filled_shells": {"Y 4d": {"electrons_per_atom": 2.0, "centre_eV": -3.18, "lower_mark_eV": -7.2, "upper_mark_eV": -0.9}, "Rh 4d": {"electrons_per_atom": 8.4, "centre_eV": -2.95, "lower_mark_eV": -5.1, "upper_mark_eV": -1.4}, "Sn 5s": {"electrons_per_atom": 1.3, "centre_eV": -8.63, "lower_mark_eV": -9.7, "upper_mark_eV": -4.6}, "Sn 5p": {"electrons_per_atom": 2.7, "centre_eV": -3.9, "lower_mark_eV": -6.1, "upper_mark_eV": -1.2}, "P 3p": {"electrons_per_atom": 3.4, "centre_eV": -5.73, "lower_mark_eV": -7.1, "upper_mark_eV": -2.1}}, "states_at_the_fermi_level_per_eV_per_atom": 0.4, "mean_states_per_eV_per_atom_in_ranges_from_the_fermi_level": {"−1.5 to 0 eV": 0.52, "−0.3 to 0 eV": 0.3, "0 to 0.3 eV": 0.42, "0 to 1.5 eV": 0.58}, "shares_at_the_fermi_level_percent": {"Rh 4d": 47, "Y 4d": 16, "Sn 5p": 9, "P 3p": 7, "Sn 5s": 4, "the rest": 19}, "states_at_the_fermi_level_per_eV_per_atom_of_its_element": {"Y 4d": 0.35, "Rh 4d": 0.35, "Sn 5s": 0.085, "Sn 5p": 0.19, "P 3p": 0.23}}, "structure": {"cell": {"a": 9.664, "c": 3.531}, "sites": [["Y", "3f", 0.3988, 0, 0], ["Rh", "3g", 0.1652, 0, 0.5], ["Rh", "6k", 0.1858, 0.6997, 0.5], ["Sn", "3f", 0.76, 0, 0], ["P", "2c", "1/3", "2/3", 0]], "relaxed_in": "r²SCAN", "starting_structure": "a guess, made by putting other elements into another crystal's structure, and relaxing or resizing it with learned potentials"}, "ground_state": {"method": "r²SCAN", "program": "our DFT code", "energy_above_hull_meV_per_atom": 0, "magnetic_order": "none"}, "notes_on_the_results": {"notes": ["Within 1.5 eV of the Fermi level the density of states, per eV and atom and averaged over about 0.1 eV, is highest (1.35) at the lower end of that range. Within 1.5 eV of the Fermi level it is lowest (0.22) at −0.30 eV."]}, "run_times": {"this_property": ["Our DFT code, r²SCAN single point with density of states (17 atoms, 250 k-points, 1,216-point k-mesh for the density of states): 55 s on 16 vCPUs (AMD EPYC)."]}}